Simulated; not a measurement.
{"series": "A film of polar (Pca2₁) Hf₀.₅Zr₀.₅O₂ (001), 8 cation planes thick, at the polar bulk's lattice, between W(110) electrodes, polarised upwards, with one O moved from the film's outermost layer into the electrode", "what_changes": "the defect's depth, from the bottom", "about": "These values are gathered from the members' own records, and the series may have further members that aren't given here. A pair of members is compared in the methods that have both. The methods disagree on it if two put it in opposite orders, each by more than any stated margin, and it's otherwise too close to tell if one is within that margin. Signs are counted likewise. A percentage is null where the mean size is within the margin. Agreement between methods doesn't show that they're right.", "quantities": [{"quantity": "the energy to make the defect, in eV", "methods_and_checks": ["Each is a shorted, periodic stack at 0 K, relaxed in r²SCAN+rVV10 in VASP from one domain, with interfaces that the learned potential PET-MAD proposed. The other methods are single points on that structure. The electrodes are strained onto the film, by amounts and in cells that can differ between members. An alloy is one ordered arrangement. A stack with an electrode of pure Fe, Co or Ni has collinear spin, and any other has no spin, even if it's magnetic. A defect can trade electrons with the electrodes, and a charged one is then a sheet of charge, which can cost more than a dilute one would. Against measurements of which electrode takes more oxygen from Hf₀.₅Zr₀.₅O₂, three of four pairs are in the right order, which just misses our mark. TiN rightly comes before RuO₂, Mo and Pt, but W wrongly comes after Pt, by 0.3 eV (9%). Faces of nearly the same energy can have very different barriers, and the search can miss a lower one. Between HfO₂, Hf₀.₅Zr₀.₅O₂ and ZrO₂ on one electrode, beyond the usual shift between those films, 30% of the barriers differed by over 0.25 eV (14% of their mean), and the worst by 2.5 eV, which can reverse the change on switching. So such a difference may come from the face that was found, and not from the film or electrode."], "members": [{"member": "at the bottom face", "note": "There is one in 79 Å², and the emptied site is -1.2 Å above the bottom cation plane and the atom is -3.4 Å above the bottom cation plane.", "r²SCAN+rVV10": 3.92, "PBEsol": 3.55, "LDA": 3.4, "RPBE": 3.79}, {"member": "at the top face", "note": "There is one in 79 Å², and the emptied site is 18.0 Å above the bottom cation plane and the atom is 21.3 Å above the bottom cation plane.", "r²SCAN+rVV10": 3.31, "PBEsol": 3.02, "LDA": 2.88, "RPBE": 3.34}], "agreement": {"margin": 0.05, "all methods": {"on_each_member's_sign": {"agree": 2, "disagree": 0}, "on_each_pair's_order": {"agree": 1, "disagree": 0}}, "PBEsol against r²SCAN+rVV10": {"on_each_member's_sign": {"agree": 2, "disagree": 0}, "on_each_pair's_order": {"agree": 1, "disagree": 0}, "mean_difference": -0.33, "mean_absolute_difference_as_percent_of_the_mean_size": 9.1, "mean_absolute_difference_in_changes_between_members_as_percent_of_their_mean_size": 13.1}, "LDA against r²SCAN+rVV10": {"on_each_member's_sign": {"agree": 2, "disagree": 0}, "on_each_pair's_order": {"agree": 1, "disagree": 0}, "mean_difference": -0.475, "mean_absolute_difference_as_percent_of_the_mean_size": 13.1, "mean_absolute_difference_in_changes_between_members_as_percent_of_their_mean_size": 14.8}, "RPBE against r²SCAN+rVV10": {"on_each_member's_sign": {"agree": 2, "disagree": 0}, "on_each_pair's_order": {"agree": 1, "disagree": 0}, "mean_difference": -0.05, "mean_absolute_difference_as_percent_of_the_mean_size": 2.2, "mean_absolute_difference_in_changes_between_members_as_percent_of_their_mean_size": 26.2}}}]}